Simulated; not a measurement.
{"material": "R-3m SnSb₂Te₄(0001) on F-43m ZnTe(111)B", "family": "junctions of semiconductors and insulators", "design": {"substrate": "ZnTe", "film": "SnSb2Te4", "fit": 1}, "method": "One abrupt interface between two stoichiometric slabs in vacuum, at 0 K, with the film strained to the substrate. Each crystal was relaxed beforehand in r²SCAN+rVV10 in VASP. The learned potential PET-MAD ranked its faces and endings, and with D3 chose the arrangement, and but for a ferromagnet set the film's thinning and inner displacements and each slab's far face, which DFT holds as they are. r²SCAN+rVV10 in our DFT code (PAW, 480 eV, dipole correction) relaxed up to 6 Å on each side of the interface, and the same atoms of each slab alone, for up to three pairs of endings. The values are those of the pair with the highest work of separation less what its two cuts cost in the potential. Band edges are those of the unstrained bulk crystals in HSE06, plus any spin–orbit shift from r²SCAN in VASP, lined up by the atoms' potentials in each slab's middle, and followed to the interface along any field there.", "check_against_measurements": {"summary": "The valence offsets were compared with published measurements on 103 pairs, whatever face was measured, and the conduction offsets on 40, many of them derived from measured gaps. They were 0.91 and 0.93 eV off (root mean square). Half of the valence offsets were within 0.38 eV, but 19 missed by over 1 eV, and the worst by 3.9 eV. Sorted afterwards, those with a face that is said to be made neutral by a partly filled plane, or with a warning of a field, did no better than predicting no change, and those with a gap of over 6 eV were about 1.2 eV off. The work and the dipole are unchecked. About a fifth of the library was added after this comparison: most of its magnets, ordered alloys and semimetals, every crystal of over 24 atoms, and those with Pr, Nd or a noble gas.", "properties": {"valence offset": {"bar": "missed, with a mean error in a change of 0.92 eV, against a bar of 0.35 and 1.76 for predicting no change", "least_change_taken_as_resolved": "0.95 eV"}, "conduction offset": {"bar": "missed, with a mean error in a change of 0.70 eV, against a bar of 0.35 and 1.42 for predicting no change", "least_change_taken_as_resolved": "0.95 eV"}}}, "known_limit": "Our DFT code often warns that a k-mesh, which is shifted off Γ, lacks the crystal's symmetry. For 107 bulk crystals with that warning, the HSE06 gaps were within 0.1 eV of VASP's. Its effect on the slabs is untested.", "warnings": ["Spin–orbit coupling may close or invert SnSb₂Te₄'s gap, which these edges don't allow for, so they may be out by a few tenths of an eV.", "Nothing tests whether the two crystals would react, or whether this interface could be grown. Other faces, endings or oxygen contents can give very different values."], "caution": "Some of these results are doubtful; see the notes after them.", "substrate": {"formula": "ZnTe", "space_group": "F-43m", "lattice_lengths_A": [6.085, 6.085, 6.085], "face": "(111)B", "cells_in_the_ending": 4, "outer_planes_before_relaxing": "Te₃, Zn₄ at 0.9 Å", "hse06_gap_eV": 2.03, "spin_orbit_coupling_included": true, "bare_ionisation_energy_eV": 5.81, "bare_electron_affinity_eV": 3.78}, "film": {"formula": "SnSb2Te4", "space_group": "R-3m", "lattice_lengths_A": [4.333, 4.333, 42.31], "face": "(0001)", "cells_in_the_ending": 1, "outer_planes_before_relaxing": "Te, Sb at 1.7 Å", "hse06_gap_eV": 0.22, "spin_orbit_coupling_included": true, "bare_ionisation_energy_eV": 4.75, "bare_electron_affinity_eV": 4.54}, "fit": "4 cells of SnSb₂Te₄(0001) on 4 of ZnTe(111)B, with [11-20] along [10-1], in 64.1 Å² and 112 atoms; the film is strained by −0.7% and −0.7% in the plane and +0.9% along its normal", "values": {"valence_offset_eV": 1.15, "conduction_offset_eV": -0.67, "work_of_separation_J_per_m2": 0.23, "shortest_distance_across_A": 3.97, "interface_dipole_eV": 0.09, "alignment": "straddling (type I), with the lower conduction edge in SnSb₂Te₄ and the higher valence edge in SnSb₂Te₄"}, "standard_errors": {"valence_offset_eV": 0.05, "conduction_offset_eV": 0.05}, "definitions": {"valence_offset_eV": "The film's valence edge less the substrate's.", "conduction_offset_eV": "The film's conduction edge less the substrate's.", "work_of_separation_J_per_m2": "The energy to part the interface into two relaxed slabs, with the film still strained.", "shortest_distance_across_A": "The shortest distance between an atom of the substrate and one of the film.", "interface_dipole_eV": "How far joining raises the film's levels against the substrate's, from where a common vacuum level puts them.", "standard_errors": "Rough allowances for tied endings, a field in a slab or charge in r²SCAN's bands. They aren't statistical, and leave out the method's own error."}, "search": ["the learned potential PET-MAD, with D3's dispersion, relaxed 32 placings, and has a work of separation of 0.26 J/m² for this one", "ZnTe(111)B is made neutral by a partly filled outer plane, and ends, before relaxing and in 4 cells of its face, in Te₃, Zn₄ at 0.9 Å", "SnSb₂Te₄ ends, before relaxing and in one cell of its face, in Te, Sb at 1.7 Å"], "other_endings": [], "bonding": "shortest distance across 3.97 Å (Te–Te, the film's atom first); contacts within 1.17 times their covalent radii and 0.7 Å of both atoms' shortest: none", "structure": {"cell_A": [[8.606, 0.0, 0.0], [-4.303, 7.453, 0.0], [0.0, 0.0, 67.2]], "symbols": "Te Zn Zn Zn Zn Te Te Te Te Zn Zn Zn Zn Te Te Te Te Zn Zn Zn Zn Te Te Te Te Zn Zn Zn Zn Te Te Te Te Zn Zn Zn Zn Te Te Te Te Zn Zn Zn Zn Te Te Te Te Zn Zn Zn Zn Te Te Te Te Sb Te Sn Te Sb Te Te Sb Te Sn Te Sb Te Te Sb Te Sn Te Sb Te Te Sb Te Sn Te Sb Te Te Sb Te Sn Te Sb Te Te Sb Te Sn Te Sb Te Te Sb Te Sn Te Sb Te Te Sb Te Sn Te Sb Te", "substrate_atoms": 56, "positions_from_the_learned_potential_A": [[6.23, 3.83, 6.81], [4.23, 7.4, 10.44], [6.45, 3.73, 9.2], [0.1, 7.4, 10.43], [2.16, 3.82, 10.44], [-0.13, 4.88, 10.66], [2.16, 1.24, 10.66], [4.44, 4.89, 10.7], [6.46, 1.4, 10.67], [2.15, 1.24, 13.39], [-0.0, 4.97, 13.36], [6.46, 1.25, 13.37], [4.31, 4.97, 13.38], [2.15, 6.21, 14.21], [4.3, 2.48, 14.21], [-2.15, 6.21, 14.21], [0.0, 2.48, 14.21], [4.3, 2.48, 16.85], [2.15, 6.21, 16.85], [0.0, 2.48, 16.85], [-2.15, 6.21, 16.85], [-0.0, 0.0, 17.73], [-2.15, 3.73, 17.73], [4.3, 0.0, 17.73], [2.15, 3.73, 17.73], [-2.15, 3.73, 20.36], [-0.0, 0.0, 20.36], [2.15, 3.73, 20.36], [4.3, 0.0, 20.36], [2.15, 1.24, 21.24], [-0.0, 4.97, 21.24], [6.45, 1.24, 21.24], [4.3, 4.97, 21.24], [-0.0, 4.97, 23.88], [2.15, 1.24, 23.88], [4.3, 4.97, 23.88], [6.45, 1.24, 23.88], [4.3, 2.48, 24.75], [2.15, 6.21, 24.75], [0.0, 2.48, 24.75], [-2.15, 6.21, 24.75], [2.17, 6.22, 27.38], [4.31, 2.48, 27.37], [-2.17, 6.22, 27.38], [0.0, 2.46, 27.38], [-2.14, 3.73, 28.26], [4.3, 7.45, 28.25], [2.14, 3.73, 28.26], [0.0, 7.43, 28.27], [4.3, 7.45, 30.87], [5.96, 3.44, 30.79], [4.3, 0.57, 30.8], [2.65, 3.44, 30.8], [2.1, 1.22, 31.96], [4.3, 5.01, 31.96], [6.49, 1.21, 31.96], [2.16, 3.73, 60.39], [2.16, 6.21, 58.71], [4.31, 4.97, 56.72], [2.16, 3.72, 54.83], [2.16, 6.21, 52.93], [4.31, 4.96, 50.94], [2.16, 3.72, 49.27], [2.16, 6.21, 46.16], [4.31, 4.96, 44.48], [2.16, 3.72, 42.5], [2.16, 6.21, 40.6], [4.31, 4.98, 38.73], [2.16, 3.73, 36.72], [4.31, 2.48, 35.07], [-2.14, 3.73, 60.39], [-2.14, 6.21, 58.71], [0.01, 4.97, 56.72], [-2.14, 3.72, 54.83], [-2.14, 6.21, 52.93], [0.01, 4.96, 50.94], [-2.14, 3.72, 49.27], [-2.14, 6.21, 46.16], [0.01, 4.96, 44.48], [-2.14, 3.72, 42.5], [-2.14, 6.21, 40.6], [0.0, 4.96, 38.75], [-2.14, 3.73, 36.72], [0.01, 2.52, 35.04], [0.01, 7.45, 60.39], [4.32, 2.49, 58.71], [6.46, 1.24, 56.72], [0.01, 7.45, 54.83], [4.31, 2.48, 52.93], [6.46, 1.24, 50.94], [0.01, 7.45, 49.27], [4.31, 2.48, 46.16], [6.46, 1.24, 44.48], [0.01, 7.45, 42.5], [4.31, 2.48, 40.6], [6.47, 1.23, 38.73], [0.01, 7.45, 36.72], [2.13, 6.19, 35.04], [-4.29, 7.45, 60.39], [0.01, 2.49, 58.71], [2.16, 1.24, 56.72], [-4.3, 7.45, 54.83], [0.01, 2.48, 52.93], [2.16, 1.24, 50.94], [-4.3, 7.45, 49.27], [0.01, 2.48, 46.16], [2.16, 1.24, 44.48], [-4.3, 7.45, 42.5], [0.01, 2.48, 40.6], [2.14, 1.23, 38.73], [-4.29, 7.45, 36.72], [-2.11, 6.19, 35.04]], "relaxed_positions_A": [[6.23, 3.83, 6.81], [4.23, 7.4, 10.44], [6.45, 3.73, 9.2], [0.1, 7.4, 10.43], [2.16, 3.82, 10.44], [-0.13, 4.88, 10.66], [2.16, 1.24, 10.66], [4.44, 4.89, 10.7], [6.46, 1.4, 10.67], [2.15, 1.24, 13.39], [-0.0, 4.97, 13.36], [6.46, 1.25, 13.37], [4.31, 4.97, 13.38], [2.15, 6.21, 14.21], [4.3, 2.48, 14.21], [-2.15, 6.21, 14.21], [0.0, 2.48, 14.21], [4.3, 2.48, 16.85], [2.15, 6.21, 16.85], [0.0, 2.48, 16.85], [-2.15, 6.21, 16.85], [0.0, 0.0, 17.73], [-2.15, 3.73, 17.73], [4.3, 0.0, 17.73], [2.15, 3.73, 17.73], [-2.15, 3.73, 20.36], [0.0, 0.0, 20.36], [2.15, 3.73, 20.36], [4.3, 0.0, 20.36], [2.15, 1.24, 21.24], [0.0, 4.97, 21.24], [6.45, 1.24, 21.24], [4.3, 4.97, 21.24], [0.0, 4.97, 23.88], [2.15, 1.24, 23.88], [4.3, 4.97, 23.88], [6.45, 1.24, 23.88], [4.3, 2.48, 24.75], [2.15, 6.21, 24.75], [0.0, 2.48, 24.75], [-2.15, 6.21, 24.75], [2.17, 6.22, 27.39], [4.3, 2.49, 27.39], [-2.17, 6.22, 27.39], [-0.0, 2.46, 27.39], [-2.13, 3.73, 28.27], [4.31, 7.45, 28.25], [2.14, 3.74, 28.27], [0.0, 7.43, 28.27], [4.31, 7.45, 30.88], [5.96, 3.43, 30.82], [4.31, 0.58, 30.82], [2.66, 3.43, 30.82], [2.1, 1.21, 31.97], [4.31, 5.03, 31.97], [6.52, 1.2, 31.96], [2.15, 3.73, 60.44], [2.15, 6.22, 58.76], [4.3, 4.97, 56.76], [2.15, 3.73, 54.87], [2.15, 6.21, 52.97], [4.3, 4.97, 50.99], [2.15, 3.73, 49.31], [2.15, 6.21, 46.2], [4.3, 4.97, 44.53], [2.15, 3.73, 42.54], [2.15, 6.21, 40.64], [4.32, 4.97, 38.74], [2.12, 3.74, 36.78], [4.32, 2.48, 35.1], [-2.15, 3.73, 60.44], [-2.15, 6.22, 58.76], [-0.0, 4.97, 56.76], [-2.15, 3.73, 54.87], [-2.15, 6.21, 52.97], [-0.0, 4.97, 50.99], [-2.15, 3.73, 49.31], [-2.15, 6.21, 46.2], [-0.0, 4.97, 44.53], [-2.15, 3.73, 42.54], [-2.15, 6.21, 40.64], [0.01, 4.96, 38.76], [-2.18, 3.75, 36.76], [0.02, 2.51, 35.09], [0.0, 7.46, 60.44], [4.31, 2.49, 58.76], [6.45, 1.25, 56.76], [-0.0, 7.45, 54.87], [4.3, 2.49, 52.97], [6.45, 1.24, 50.99], [-0.0, 7.46, 49.31], [4.3, 2.49, 46.2], [6.45, 1.24, 44.53], [-0.0, 7.46, 42.54], [4.3, 2.49, 40.64], [6.47, 1.23, 38.74], [-0.03, 7.47, 36.76], [2.14, 6.19, 35.09], [-4.3, 7.46, 60.44], [0.0, 2.49, 58.76], [2.15, 1.25, 56.76], [-4.3, 7.45, 54.87], [-0.0, 2.49, 52.97], [2.15, 1.24, 50.99], [-4.3, 7.46, 49.31], [-0.0, 2.49, 46.2], [2.15, 1.24, 44.53], [-4.3, 7.46, 42.54], [-0.0, 2.49, 40.64], [2.15, 1.23, 38.74], [-4.34, 7.48, 36.75], [-2.12, 6.19, 35.08]], "largest_force_eV_per_A": 0.011}, "notes_on_the_results": {"warnings": ["The slab of ZnTe carries a field, by which its levels are put 0.36 eV higher at the interface than in its middle. The values are less sure for that.", "Alone, the slab of ZnTe has states deep in its gap, as a face that isn't fully reconstructed does. Its bare levels, the dipole and the work may therefore be far from a real surface's."]}, "run_times": ["structure search with the learned potential PET-MAD and D3 (112 atoms): 186 s on 16 vCPUs (AMD EPYC).", "r²SCAN+rVV10 potentials and edges of a bulk crystal in our DFT code, 2 runs (2 to 7 atoms): 4 to 6 s each on 16 vCPUs (AMD EPYC).", "HSE06 band edges of a bulk crystal in our DFT code, 2 runs (2 to 7 atoms): 11 to 26 s each on 16 vCPUs (AMD EPYC, Intel Xeon).", "r²SCAN+rVV10 relaxation of a slab in our DFT code, 3 runs (56 to 112 atoms): 54 to 330 s each on 16 vCPUs (AMD EPYC).", "r²SCAN+rVV10 single point of a slab in our DFT code, 3 runs (56 to 112 atoms): 55 to 985 s each on 16 vCPUs (AMD EPYC, Intel Xeon)."]}